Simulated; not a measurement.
{"material": "MgCuSn", "structure_type": "space group F-43m", "space_group": "F-43m (216)", "method": "Plane-wave PAW DFT, on a perfect, fully ordered crystal. r²SCAN, PBEsol and RPBE each relaxed it at 0 K within its space group, and searched its primitive cell for a lower electronic or magnetic state. Each keeps its own lattice. The main method is r²SCAN, whose lattice and moments any further method takes, with no such search. Spin–orbit coupling is left out unless it's named. The values are thermal means at 295 K over the interpolated bands' Fermi surface, of both spins. ρλ is the resistivity times the mean free path if every state has the same path, and at equal specularity and reflection a lower one usually means that walls and grain boundaries cost less. Its mean is that of the mean conductivity. The ballistic conductance is per area of the named plane. Sheets are counted in the double-zone scheme where the space group sticks bands together. These values have no lab check of their own.", "conventional_cell_by_method": {"r²SCAN": {"a_A": 6.178}, "PBEsol": {"a_A": 6.1541}, "RPBE": {"a_A": 6.3156}}, "primitive_cell_in_r²SCAN": {"vectors_A": [[0.0, 3.089, 3.089], [3.089, 0.0, 3.089], [3.089, 3.089, 0.0]], "fractional_sites": [["Mg", 0.0, 0.0, 0.0], ["Cu", 0.25, 0.25, 0.25], ["Sn", 0.5, 0.5, 0.5]]}, "by_method": {"r²SCAN": {"rho_lambda_1e-16_ohm_m2": 10.7, "ballistic_conductance_1e15_S_m2": {"(001)": 0.704, "(110)": 0.686, "(111)": 0.713, "mean over all planes": 0.701}, "area_of_both_spins_per_A2": 28.6, "mean_speed_1e5_m_s": 11.1, "states_per_eV_and_atom": 0.328}, "PBEsol": {"rho_lambda_1e-16_ohm_m2": 10.6, "ballistic_conductance_1e15_S_m2": {"(001)": 0.711, "(110)": 0.692, "(111)": 0.718, "mean over all planes": 0.707}, "area_of_both_spins_per_A2": 28.8, "mean_speed_1e5_m_s": 10.8, "states_per_eV_and_atom": 0.335}, "RPBE": {"rho_lambda_1e-16_ohm_m2": 11.2, "ballistic_conductance_1e15_S_m2": {"(001)": 0.671, "(110)": 0.654, "(111)": 0.677, "mean over all planes": 0.667}, "area_of_both_spins_per_A2": 27.2, "mean_speed_1e5_m_s": 10.4, "states_per_eV_and_atom": 0.356}, "r²SCAN with spin–orbit coupling": {"rho_lambda_1e-16_ohm_m2": 10.9, "ballistic_conductance_1e15_S_m2": {"(001)": 0.686, "(110)": 0.676, "(111)": 0.704, "mean over all planes": 0.689}, "area_of_both_spins_per_A2": 28.1, "mean_speed_1e5_m_s": 10.8, "states_per_eV_and_atom": 0.329}, "LAK": {"rho_lambda_1e-16_ohm_m2": 10.7, "ballistic_conductance_1e15_S_m2": {"(001)": 0.702, "(110)": 0.686, "(111)": 0.713, "mean over all planes": 0.701}, "area_of_both_spins_per_A2": 28.6, "mean_speed_1e5_m_s": 11.2, "states_per_eV_and_atom": 0.323}, "TASK": {"rho_lambda_1e-16_ohm_m2": 10.7, "ballistic_conductance_1e15_S_m2": {"(001)": 0.701, "(110)": 0.684, "(111)": 0.71, "mean over all planes": 0.698}, "area_of_both_spins_per_A2": 28.5, "mean_speed_1e5_m_s": 11.5, "states_per_eV_and_atom": 0.315}, "HSE06": {"rho_lambda_1e-16_ohm_m2": 10.7, "ballistic_conductance_1e15_S_m2": {"(001)": 0.703, "(110)": 0.686, "(111)": 0.712, "mean over all planes": 0.7}, "area_of_both_spins_per_A2": 28.6, "mean_speed_1e5_m_s": 12.3, "states_per_eV_and_atom": 0.294}}, "mean_rho_lambda": {"range_across_methods_as_percent_of_their_mean": 5.9, "over_copper's_in_the_same_functional": {"r²SCAN": 1.63, "PBEsol": 1.63, "RPBE": 1.62, "r²SCAN with spin–orbit coupling": 1.65, "LAK": 1.62, "TASK": 1.63, "HSE06": 1.63}}, "sheets_in_r²SCAN_at_0_K_with_at_least_1_percent_of_the_area": [{"copies": 1, "form": "open", "percent_of_the_area": 54.0, "mean_speed_1e5_m_s": 9.76}, {"copies": 1, "form": "open", "percent_of_the_area": 38.0, "mean_speed_1e5_m_s": 12.2}, {"copies": 1, "form": "closed, around holes", "percent_of_the_area": 7.8, "mean_speed_1e5_m_s": 14.5}], "percent_of_the_projected_states_within_0.1_eV_of_the_Fermi_level_in_r²SCAN": {"Mg s": 2, "Mg p": 4, "Cu s": 3, "Cu p": 10, "Cu d": 9, "Sn s": 3, "Sn p": 68}, "run_times": ["r²SCAN relaxation of the crystal, with a search for lower electronic states, in the DFT code (3 atoms): 13 s on 32 vCPUs (AMD EPYC).", "PBEsol relaxation of the crystal, with a search for lower electronic states, in the DFT code (3 atoms): 16 s on 32 vCPUs (AMD EPYC).", "RPBE relaxation of the crystal, with a search for lower electronic states, in the DFT code (3 atoms): 13 s on 32 vCPUs (AMD EPYC).", "r²SCAN Fermi surface, in the DFT code (3 atoms): 8 s on 16 vCPUs (AMD EPYC).", "PBEsol Fermi surface, in the DFT code (3 atoms): 5 s on 16 vCPUs (AMD EPYC).", "RPBE Fermi surface, in the DFT code (3 atoms): 9 s on 16 vCPUs (Intel Xeon Platinum 8488C).", "r²SCAN with spin–orbit coupling Fermi surface, in the DFT code (3 atoms): 19 s on 16 vCPUs (Intel Xeon 6975P-C).", "LAK Fermi surface, in the DFT code (3 atoms): 10 s on 16 vCPUs (AMD EPYC 9755).", "TASK Fermi surface, in the DFT code (3 atoms): 6 s on 16 vCPUs (AMD EPYC).", "HSE06 Fermi surface, in the DFT code (3 atoms): 35 s on 16 vCPUs (Intel Xeon)."]}